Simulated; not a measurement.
{"series": "Ru clusters on Ru(0001), with a full layer of H in fcc hollows", "what_changes": "the number of atoms", "about": "These values are gathered from the members' own records, and the series may have further members that aren't given here. A pair of members is compared in the methods that have both. The methods disagree on it if two put it in opposite orders, each by more than any stated margin, and it's otherwise too close to tell if one is within that margin. Signs are counted likewise. A percentage is null where the mean size is within the margin. Agreement between methods doesn't show that they're right.", "quantities": [{"quantity": "energy per atom over the bulk metal, in eV", "methods_and_checks": ["Slab DFT in our DFT code, on the lowest flat and heaped clusters that a search with learned potentials and DFT found. Each semilocal method relaxed those, and any hybrid's or VASP's values are single points. A positive binding is a gain. One that breaks or much stretches a bond of the slab counts as reacted, and is used only where no other was found, or where most clusters react. A cluster is heaped if an atom sits on top of others, or stands over 1.2 Å above one and clearly further from the slab, so an upright one counts. Any other is called flat, and can be tilted, puckered or even three-dimensional. Either may be a saddle. This method missed our own marks against measurements. In r²SCAN+rVV10, dimers' binding on metals had a median error of 47% (0.09 eV; always guessing the measured median gives 34%), too strong in 6 of 14, with the right sign in 10 of 11 changes over 0.1 eV. Lone atoms' binding, nearly all on metals, had a median error of 26% (0.53 eV; always guessing the measured median gives 15%), too strong in 21 of 26, with the right sign in 48 of 62 changes over 0.1 eV. Whether the flat cluster of six is the lower gave the observed wetting in 50 of 59 pairs, and wrongly said 'wets' in 9 and 'does not wet' in 0, while guessing that metals alone are wetted gets 50. No nitride, silica or passivated face was among these. The search can miss a form's lowest cluster, and the slab, its mesh or a sheet's cell can be too small. A search of twice the effort from another seed, on 25 random pairs whose surface mostly stays intact, ended over 0.1 eV lower for 8 of 129 structures and as much higher for 1 (by at most 1.2 eV, or 11% of that one's binding against free atoms). It found 6 forms that the first hadn't, and missed 3. With a denser mesh (and a metal one layer thicker) or a wider sheet, the binding per atom of 12 clusters of four against free atoms moved by at most 0.09 eV (2%). Heaped less flat moved by at most 0.11 eV (10% of its mean size), but for one case whose new search missed the lowest heap, by 2.0 eV."], "members": [{"member": "2 atoms", "note": "In RPBE its lone adatom is another, from a wider search. The surface reacts, and a lower structure may well have been missed.", "r²SCAN+rVV10": 2.02, "RPBE": 1.73, "PBEsol": 2.14}, {"member": "3 atoms", "note": "In RPBE its lone adatom is another, from a wider search. The surface reacts, and a lower structure may well have been missed.", "r²SCAN+rVV10": 1.58, "RPBE": 1.37, "PBEsol": 1.63}], "agreement": {"margin": 0.04, "all methods": {"on_each_member's_sign": {"agree": 2, "disagree": 0}, "on_each_pair's_order": {"agree": 1, "disagree": 0}}, "RPBE against r²SCAN+rVV10": {"on_each_member's_sign": {"agree": 2, "disagree": 0}, "on_each_pair's_order": {"agree": 1, "disagree": 0}, "mean_difference": -0.25, "mean_absolute_difference_as_percent_of_the_mean_size": 13.9, "mean_absolute_difference_in_changes_between_members_as_percent_of_their_mean_size": 18.2}, "PBEsol against r²SCAN+rVV10": {"on_each_member's_sign": {"agree": 2, "disagree": 0}, "on_each_pair's_order": {"agree": 1, "disagree": 0}, "mean_difference": 0.085, "mean_absolute_difference_as_percent_of_the_mean_size": 4.7, "mean_absolute_difference_in_changes_between_members_as_percent_of_their_mean_size": 15.9}}}]}